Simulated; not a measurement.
{"formula": "Ca3Rh(CN)3", "space_group": "P6_3/m", "property": "Seebeck coefficient against doping and temperature", "of": {"carriers": "electrons"}, "method": {"name": "Boltzmann equation at a constant relaxation time, on r²SCAN's bands with spin–orbit coupling", "program": "The DFT code and BoltzTraP2 26.3.1", "known_error": "In our tests on 18 doped crystals with gaps under 1 eV in r²SCAN, it missed 76 measured coefficients by 24 μV/K in the median, and nine in ten by under 100."}, "notes": ["BoltzTraP2 interpolated the bands from 108 k-points that symmetry leaves distinct, and misses further points near the edges by about 1 meV.", "Each mass is that of one parabolic band with as many electrons and the same conductivity or Seebeck coefficient. Those are of the electrons alone, and count the undoped crystal's own among them.", "The values without an axis are for grains of all orientations side by side.", "While one sign of carrier conducts, the coefficient depends on how the relaxation time changes with energy, and not on its length. The second set of values has scattering in proportion to the density of states, which in doped crystals missed measurements by more, nearly always falling short, and sometimes had the wrong sign.", "The highest power factor is sought among the dopings of 10¹⁷ to 10²¹ per cm³ that give the coefficient the carriers' own sign, and leave the Fermi level within 0.5 eV of the gap.", "Doping only moves the Fermi level in the static crystal's bands, which is crude at 10²¹ per cm³. Phonon drag and polarons are left out, and whether the crystal can be so doped or so heated isn't calculated."], "caution": "Some of these results are doubtful; see the notes after them.", "structure": {"cell": {"a": 8.543, "c": 5.084}, "sites": [["Ca", "6h", 0.357, 0.0585, 0.25], ["Rh", "2c", "1/3", "2/3", 0.25], ["C", "6h", 0.1313, 0.7, 0.25], ["N", "6h", 0.0157, 0.7452, 0.25]], "relaxed_in": "r²SCAN", "starting_structure": "a guess, made by putting other elements into a known structure and scaling its cell"}, "values": {"net_doping_per_cm3": [1e+18, 1e+19, 1e+20, 1e+21], "seebeck_coefficient_microvolt_per_K": {"300 K": [-471, -276, -108, -26], "600 K": [-558, -365, -180, -54], "900 K": [-386, -400, -228, -78]}, "seebeck_coefficient_with_scattering_by_density_of_states_microvolt_per_K": {"300 K": [-420, -229, -75, -11], "600 K": [-510, -315, -135, -25], "900 K": [-455, -360, -178, -40]}, "seebeck_coefficient_by_axis_microvolt_per_K": {"a": {"300 K": [-471, -276, -108, -26], "600 K": [-558, -366, -180, -53], "900 K": [-391, -401, -228, -78]}, "c": {"300 K": [-470, -276, -106, -27], "600 K": [-554, -363, -176, -55], "900 K": [-362, -395, -225, -82]}}, "conductivity_over_relaxation_time_1e18_per_ohm_m_s": {"300 K": [0.035, 0.35, 3.4, 29], "600 K": [0.035, 0.34, 3.3, 29], "900 K": [0.12, 0.35, 3.2, 28]}, "conductivity_over_relaxation_time_by_axis_1e18_per_ohm_m_s": {"a": {"300 K": [0.044, 0.44, 4.3, 37], "600 K": [0.043, 0.42, 4.2, 37], "900 K": [0.15, 0.44, 4.1, 36]}, "c": {"300 K": [0.018, 0.18, 1.7, 14], "600 K": [0.017, 0.17, 1.7, 14], "900 K": [0.061, 0.18, 1.6, 14]}}, "undoped_seebeck_coefficient_microvolt_per_K": {"600 K": -463, "900 K": -354}, "undoped_seebeck_coefficient_with_scattering_by_density_of_states_microvolt_per_K": {"600 K": -691, "900 K": -467}, "undoped_seebeck_coefficient_by_axis_microvolt_per_K": {"a": {"600 K": -477, "900 K": -360}, "c": {"600 K": -400, "900 K": -324}}, "undoped_conductivity_over_relaxation_time_1e18_per_ohm_m_s": {"600 K": 0.0045, "900 K": 0.11}, "undoped_conductivity_over_relaxation_time_by_axis_1e18_per_ohm_m_s": {"a": {"600 K": 0.0055, "900 K": 0.13}, "c": {"600 K": 0.0024, "900 K": 0.054}}, "undoped_carriers_of_each_sign_per_cm3": {"600 K": 1.1e+17, "900 K": 2.8e+18}, "fermi_level_above_the_conduction_band_bottom_eV": {"300 K": [-0.08, -0.01, 0.08, 0.39], "600 K": [-0.21, -0.09, 0.06, 0.38], "900 K": [-0.27, -0.18, 0.02, 0.37]}, "conductivity_mass_in_electron_masses": {"300 K": [0.8, 0.8, 0.82, 0.96], "600 K": [0.83, 0.83, 0.84, 0.97], "900 K": [0.86, 0.86, 0.87, 1.0]}, "seebeck_mass_in_electron_masses": {"300 K": [0.84, 0.84, 0.85, 0.88], "600 K": [0.85, 0.86, 0.86, 0.9], "900 K": [0.87, 0.87, 0.87, 0.91]}, "highest_power_factor_over_relaxation_time_1e10_W_per_m_K2_s": {"300 K": 4.1, "600 K": 11, "900 K": 20}, "doping_at_that_power_factor_per_cm3": {"300 K": 7e+19, "600 K": 2e+20, "900 K": 3e+20}, "seebeck_coefficient_at_that_power_factor_microvolt_per_K": {"300 K": -134, "600 K": -132, "900 K": -138}, "gap_of_these_bands_eV": 0.84}, "ground_state": {"method": "r²SCAN", "program": "dft", "energy_above_hull_meV_per_atom": 40, "magnetic_order": "none"}, "notes_on_the_results": {"notes": ["The undoped crystal's own electrons and holes change the coefficient by 10 μV/K or more up to 10¹⁹ per cm³ at 900 K, and the second set's often at heavier doping and lower temperature too. Those values hang on the gap, and on giving electrons and holes the same relaxation time. r²SCAN usually makes a gap too narrow. HSE06 gives these bands a gap of 1.29 eV.", "The bands have a gap of 0.84 eV, against a gap of 0.84 eV without spin–orbit coupling.", "Within 0.3 eV of their bottom, the conduction bands have minima at Γ (one valley).", "The undoped values hang on the gap, and the coefficient above all on the assumption that electrons and holes have the same relaxation time. At 300 K the gap is too wide for the sums to give them.", "The remaining notes are on the crystal's structure and ground state.", "At its size, the gap in r²SCAN is typically 20 to 40% too narrow, by our tests, and can be under half the real one."]}, "run_times": {"this_property": ["r²SCAN+SOC single point with band energies, 2 runs (20 atoms, 96 k-points): 38 s (bands at 25 k-points) and 98 s (bands at 123 k-points) on 16 vCPUs (Intel Xeon).", "BoltzTraP2, band interpolation and Boltzmann transport (20 atoms, 8 bands, 108 irreducible k-points): 3 s on 4 vCPUs (AMD EPYC).", "BoltzTraP2, band interpolation and search for valleys (20 atoms, 8 bands, 108 irreducible k-points): 2 s on 4 vCPUs (AMD EPYC).", "Together these used 37 vCPU-minutes."]}}